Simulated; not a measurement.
{"formula": "SrScO(BO3)", "space_group": "Pnma", "property": "effective masses", "method": {"name": "r²SCAN without spin–orbit coupling or phonons, as the bare bands' conductivity masses, averaged over each edge's carriers at 300 K", "program": "The DFT code and BoltzTraP2 26.3.1", "known_error": "In our tests against HSE06 with spin–orbit coupling, r²SCAN's mean masses were 8% off for the electrons of 12 semiconductors and 13% off for the holes of nine, which were mostly too light."}, "notes": ["A carrier's mass is the harmonic mean over directions.", "The distance to the next band is the least at one k-point, among the states within 0.1 eV of the edge.", "The remaining notes are on the crystal's structure and ground state.", "The gap in r²SCAN is typically 20 to 30% too narrow, by our tests."], "values": {"electron_mass_mₑ": 2.7, "electron_masses_by_direction_mₑ": {"along b": 1.2, "along c": 6.0, "along a": 11}, "electron_density_of_states_mass_mₑ": 3.3, "effective_density_of_conduction_states_at_300_K_per_cm3": 1.5e+20, "conduction_bottom_at": "Γ", "distance_to_the_next_conduction_band_eV": 0.0, "hole_mass_mₑ": 2.4, "hole_masses_by_direction_mₑ": {"along a": 1.2, "along c": 3.2, "along b": 6.5}, "hole_density_of_states_mass_mₑ": 2.8, "effective_density_of_valence_states_at_300_K_per_cm3": 1.2e+20, "valence_top_at": "Γ", "distance_to_the_next_valence_band_eV": 0.11}, "structure": {"cell": {"a": 10.746, "b": 3.389, "c": 9.623}, "sites": [["Sr", "4c", 0.0913, 0.25, 0.1544], ["Sc", "4c", 0.11, 0.25, 0.5596], ["B", "4c", 0.1954, 0.25, 0.8595], ["O", "4c", -0.007, 0.25, 0.3878], ["O", "4c", 0.0704, 0.25, 0.8845], ["O", "4c", 0.2435, 0.25, 0.7264], ["O", "4c", 0.2759, 0.25, 0.9734]], "relaxed_in": "r²SCAN", "starting_structure": "a guess, made by putting other elements into a known structure and scaling its cell"}, "ground_state": {"method": "r²SCAN", "program": "dft", "energy_above_hull_meV_per_atom": 31, "magnetic_order": "none"}, "run_times": {"this_property": ["r²SCAN single point with band energies, 6 runs (28 atoms, 32 k-points): from 8 s (bands at 40 k-points) to 36 s (bands at 320 k-points) on 16 vCPUs (AMD EPYC), summing to 2.3 min.", "r²SCAN single point with band energies (28 atoms, 32 k-points, bands at 1 k-point): 21 s on 4 vCPUs (AMD EPYC).", "BoltzTraP2, band interpolation and Boltzmann transport (28 atoms, 8 bands, 447 irreducible k-points): 11 s on 4 vCPUs (AMD EPYC).", "Together these used 38 vCPU-minutes."]}}